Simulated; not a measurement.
{"property": "how strain changes a point defect's energies", "host": "wurtzite BeO", "formula": "BeO", "defect": "a vacancy of Be", "symbol": "v_Be", "method": "Plane-wave PAW DFT, in a supercell of 300 sites with one k-point at Γ, Gaussian smearing of 0.01 eV and no symmetry, at 0 K and without vibrations, dispersion or spin–orbit coupling. Each charge starts from its own lowest site, structure and spin, which a search of many sites, rebonded shapes and random moves had found in r²SCAN and HSE06, without strain and with an older build. HSE06 relaxed the atoms to 0.005 eV/Å without strain, and to 0.01 at each strain of the series. DD-r²SCAN, r²SCAN and HSEsol each moved the atoms again, without strain. Each method has its own lattice and elastic constants, and its cutoff's middle is 510 eV in HSE06, 570 eV in DD-r²SCAN, 570 eV in r²SCAN and 570 eV in HSEsol. DD-r²SCAN is a dielectric-dependent global hybrid on r²SCAN, whose 33.8% of exact exchange is the inverse of r²SCAN's optical permittivity. G₀W₀ gives only the slope of the host's gap, on r²SCAN's orbitals and lattice and among 6×6×4 k-points. Each relaxed cell was searched for lower electronic states, with an open shell's net spin held. A strained one starts from the unstrained structure and magnetic order, so another form may come lower under strain. Dipoles come from the stress less the perfect supercell's, averaged over the defect's own symmetry. Charged formation energies have Kumagai and Oba's correction, with r²SCAN's static permittivity and its slope in the strain. Their dipoles take the band edge's own slope, in place of the program's estimated offset.", "known_error": "Against measurements, and as a share of their mean size, HSE06 missed the volumes of 12 dopants in Si, Ge, GaAs and diamond by 20% on average, the pressure shifts of 16 levels in Si, Ge, GaAs and InP by 19%, and the traceless dipoles of 6 defects in Si and diamond by 26%, with every clear sign right. Most of those levels' shifts are largely the band's own. No other host was checked, and so no oxide or nitride.", "definitions": "Strain and stress are positive in tension. The conventional cell's a lies along x and its b in the plane of x and y, and tensors are listed as xx, yy, zz, yz, xz and xy. The elastic dipole is minus the formation energy's slope in the strain, with the atoms' chemical potentials fixed. The relaxation volume is that energy's slope in the pressure, where 1 Å³ is 6.24 meV/GPa. It's the crystal's change of volume at a fixed number of sites. An atom's listed neighbours are only its nearest, and may leave out bonds that are over about a tenth longer. So these volumes and the series leave out the new site that a vacancy's atom may take elsewhere, which its formation volume and enthalpy would include. A charged defect's values depend on where its electrons go, and have the Fermi level tied to the valence band's top unless they name the conduction band. Where a strain splits either edge, dipoles and slopes take its mean, while the series takes the highest valence state and the lowest conduction one. Under biaxial strain the crystal is a film on the named plane with a free face, and under uniaxial stress a bar along the named direction with free sides, both by linear elasticity. Planes or directions that are alike in HSE06 are listed apart where another method tells them apart. They may be alike only by chance. Otherwise that method's state has less symmetry, or a slight distortion was averaged away in HSE06, and then which of them is singled out is arbitrary. Slopes are for the printed orientation under each equivalent plane or direction. The series takes at each sign the one that lowers the energy most, as if the defect could turn. Each charge is oriented and turned by itself, so the difference of two charges' printed slopes needn't be a level's. The values hold only for the printed form and its copies under the host's symmetry. Any form on an unlike site or along an unlike bond (basal instead of along c, or the reverse) wasn't strained, though it can lie close in energy and have slopes of the other sign.", "notes": ["By the search it can also take the charge +1, at which it wasn't strained.", "In r²SCAN the dipole of the charge 0 has other axes than in HSE06, so that state has turned or taken another distortion.", "r²SCAN has no value for the charge -1, since its spin was shared out differently."], "host_crystal": {"space_group": "P6_3mc", "a_b_c_Å": {"HSE06": [2.684, 2.684, 4.357], "DD-r²SCAN": [2.669, 2.669, 4.333], "r²SCAN": [2.691, 2.691, 4.371], "HSEsol": [2.672, 2.672, 4.336]}, "volume_per_atom_Å3": {"HSE06": 6.8, "DD-r²SCAN": 6.68, "r²SCAN": 6.85, "HSEsol": 6.7}, "bulk_modulus_GPa": {"HSE06": 228, "DD-r²SCAN": 240, "r²SCAN": 225, "HSEsol": 234}, "elastic_constants_in_HSE06_GPa": {"C11": 464, "C12": 128, "C13": 91, "C33": 503, "C44": 150, "C66": 168}, "band_gap_eV": {"HSE06": 9.65, "DD-r²SCAN": 12.01, "r²SCAN": 8.56, "HSEsol": 9.7}, "gap_under_pressure_meV_per_GPa": {"HSE06": 50.0, "DD-r²SCAN": 50.8, "r²SCAN": 49.3, "HSEsol": 49.5, "G₀W₀": 54.0}, "dipole_to_add_per_unit_charge_for_the_conduction_band_in_HSE06_eV": [12.8, 12.8, 8.6, 0.0, 0.0, 0.0]}, "states": [{"charge": 0, "net_spin_μB": 2, "structure_in_HSE06": {"point_group_within_0.04_Å": "m", "in_words": "A site of Be, which in the perfect crystal has 4 neighbours at a mean 1.64 Å, is empty, with 4 O at 1.75 to 1.83 Å from its middle. The largest moments, in μB, are 0.72 on O, 0.71 on O, 0.10 on O and 0.10 on O.", "nearest_atoms_Å": ["O -0.02 1.67 -0.55", "O 1.43 -0.85 -0.55", "O -1.50 -0.86 -0.59", "O 0.00 0.00 1.83"]}, "elastic_dipole_eV": {"HSE06": [3.6, 5.8, 2.4, 0.2, 0.4, -1.9], "DD-r²SCAN": [4.4, 6.5, 3.1, 0.2, 0.4, -1.9], "r²SCAN": [1.2, 4.1, 3.3, 1.6, 0.0, 0.0], "HSEsol": [3.0, 5.3, 1.8, 0.2, 0.4, -2.0]}, "relaxation_volume_Å3": {"HSE06": 2.8, "DD-r²SCAN": 3.1, "r²SCAN": 2.1, "HSEsol": 2.3}, "slopes_of_the_formation_energy": {"meV_per_%_of_biaxial_strain": {"(0 0 1)": {"HSE06": -86, "DD-r²SCAN": -98, "r²SCAN": -42, "HSEsol": -76}}, "meV_per_%_of_strain_under_uniaxial_stress": {"[1 0 0]": {"HSE06": -18, "DD-r²SCAN": -23, "r²SCAN": 2, "HSEsol": -14}, "[1 1 0]": {"HSE06": -18, "DD-r²SCAN": -23, "r²SCAN": -25, "HSEsol": -14}, "[0 1 0]": {"HSE06": -60, "DD-r²SCAN": -64, "r²SCAN": -25, "HSEsol": -57}}}}, {"charge": -1, "net_spin_μB": 1, "structure_in_HSE06": {"point_group_within_0.04_Å": "3m", "in_words": "A site of Be, which in the perfect crystal has 4 neighbours at a mean 1.64 Å, is empty, with 4 O at 1.79 to 1.84 Å from its middle. The largest moments, in μB, are 0.73 on O.", "nearest_atoms_Å": ["O 0.00 1.70 -0.55", "O -1.47 -0.85 -0.55", "O 1.47 -0.85 -0.55", "O 0.00 0.00 1.84"]}, "elastic_dipole_eV": {"HSE06": [9.2, 9.2, -3.4, 0.0, 0.0, 0.0], "DD-r²SCAN": [9.5, 9.5, -3.2, 0.0, 0.0, 0.0], "HSEsol": [8.9, 8.9, -4.4, 0.0, 0.0, 0.0]}, "relaxation_volume_Å3": {"HSE06": 3.5, "DD-r²SCAN": 3.6, "HSEsol": 3.1}, "relaxation_volume_with_the_Fermi_level_at_the_conduction_band_Å3": {"HSE06": -4.5, "DD-r²SCAN": -4.6, "HSEsol": -4.8}, "slopes_of_the_formation_energy": {"meV_per_%_of_biaxial_strain": {"(0 0 1)": {"HSE06": -196, "DD-r²SCAN": -202, "HSEsol": -195}}, "meV_per_%_of_strain_under_uniaxial_stress": {"[1 0 0], [1 1 0], [0 1 0]": {"HSE06": -74, "DD-r²SCAN": -76, "HSEsol": -73}}}}, {"charge": -2, "net_spin_μB": 0, "structure_in_HSE06": {"point_group_within_0.1_Å": "3m", "in_words": "A site of Be, which in the perfect crystal has 4 neighbours at a mean 1.64 Å, is empty, with 4 O at 1.82 to 1.83 Å from its middle.", "nearest_atoms_Å": ["O -1.49 0.86 -0.59", "O 1.49 0.86 -0.59", "O 0.00 -1.73 -0.59", "O 0.00 0.00 1.83"]}, "elastic_dipole_eV": {"HSE06": [12.3, 12.3, -1.2, 0.0, 0.0, 0.0], "DD-r²SCAN": [12.4, 12.4, -1.3, 0.0, 0.0, 0.0], "r²SCAN": [11.9, 11.9, -2.2, 0.0, 0.0, 0.0], "HSEsol": [12.2, 12.2, -2.4, 0.0, 0.0, 0.0]}, "relaxation_volume_Å3": {"HSE06": 5.5, "DD-r²SCAN": 5.2, "r²SCAN": 5.1, "HSEsol": 5.1}, "relaxation_volume_with_the_Fermi_level_at_the_conduction_band_Å3": {"HSE06": -10.5, "DD-r²SCAN": -11.1, "r²SCAN": -10.7, "HSEsol": -10.8}, "slopes_of_the_formation_energy": {"meV_per_%_of_biaxial_strain": {"(0 0 1)": {"HSE06": -250, "DD-r²SCAN": -253, "r²SCAN": -245, "HSEsol": -253}}, "meV_per_%_of_strain_under_uniaxial_stress": {"[1 0 0], [1 1 0], [0 1 0]": {"HSE06": -94, "DD-r²SCAN": -95, "r²SCAN": -92, "HSEsol": -94}}}}], "levels": [{"transition": "(0/-1)", "above_the_valence_band_eV": {"HSE06": 1.8, "DD-r²SCAN": 2.98, "HSEsol": 1.76}, "growth_of_its_distance_from_the_valence_band_meV_per_GPa": {"HSE06": 5, "DD-r²SCAN": 3, "HSEsol": 5}, "growth_of_its_distance_from_the_conduction_band_meV_per_GPa": {"HSE06": 45, "DD-r²SCAN": 48, "HSEsol": 45}}, {"transition": "(-1/-2)", "above_the_valence_band_eV": {"HSE06": 2.41, "DD-r²SCAN": 3.63, "HSEsol": 2.38}, "growth_of_its_distance_from_the_valence_band_meV_per_GPa": {"HSE06": 12, "DD-r²SCAN": 10, "HSEsol": 12}, "growth_of_its_distance_from_the_conduction_band_meV_per_GPa": {"HSE06": 38, "DD-r²SCAN": 40, "HSEsol": 37}}], "agreement_of_the_methods": "Each of the defect's volumes and slopes has 3 to 4 methods. Of the 17 that aren't close to zero, they differ on the sign of 1 (the uniaxial slope for the charge 0 on [1 0 0]), and their range is a median 8% of the largest size. They agree on the order of the charges' volumes.", "series_in_HSE06": {"hydrostatic_pressure": {"volume_change_%": [-1.5, 0.0, 1.5], "pressure_GPa": [3.52, 0.0, -3.31], "band_gap_eV": [9.822, 9.65, 9.482], "charge_0": {"change_in_formation_energy_meV": [55, 0, -64], "mean_distance_from_an_empty_site_of_Be_to_its_neighbours_Å": [1.77, 1.793, 1.815]}, "charge_-1": {"change_in_formation_energy_meV": [71, 0, -79], "mean_distance_from_an_empty_site_of_Be_to_its_neighbours_Å": [1.78, 1.802, 1.823]}, "charge_-2": {"change_in_formation_energy_meV": [113, 0, -118], "mean_distance_from_an_empty_site_of_Be_to_its_neighbours_Å": [1.804, 1.825, 1.846]}, "(0/-1)_above_the_valence_band_eV": [1.815, 1.798, 1.784], "(-1/-2)_above_the_valence_band_eV": [2.449, 2.407, 2.368]}, "biaxial_strain_on_(0 0 1)": {"strain_%": [-2.0, -1.0, 0.0, 1.0, 2.0], "stress_GPa": [-12.24, -5.85, 0.0, 5.35, 10.21], "volume_change_per_unit_strain": 1.64, "band_gap_eV": [9.956, 9.838, 9.65, 9.426, 9.205], "rise_of_the_valence_top_beyond_its_mean_slope_meV": [127, 33, 0, -5, -15], "charge_0": {"change_in_formation_energy_meV": [129, 75, 0, -95, -208], "mean_distance_from_an_empty_site_of_Be_to_its_neighbours_Å": [1.749, 1.771, 1.793, 1.815, 1.838]}, "charge_-1": {"change_in_formation_energy_meV": [238, 157, 0, -198, -402], "mean_distance_from_an_empty_site_of_Be_to_its_neighbours_Å": [1.764, 1.782, 1.802, 1.821, 1.842]}, "charge_-2": {"change_in_formation_energy_meV": [212, 176, 0, -248, -499], "mean_distance_from_an_empty_site_of_Be_to_its_neighbours_Å": [1.78, 1.802, 1.825, 1.849, 1.872]}, "(0/-1)_above_the_valence_band_eV": [1.907, 1.88, 1.798, 1.695, 1.604], "(-1/-2)_above_the_valence_band_eV": [2.38, 2.426, 2.407, 2.357, 2.31]}, "uniaxial_stress_along_[1 0 0]_unless_another_is_named": {"strain_%": [-1.0, 0.0, 1.0], "stress_GPa": [-4.33, 0.0, 4.08], "volume_change_per_unit_strain": 0.62, "band_gap_eV": [9.714, 9.65, 9.565], "rise_of_the_valence_top_beyond_its_mean_slope_meV": [18, 0, -1], "charge_0": {"direction": ["[1 0 0]", null, "[0 1 0]"], "change_in_formation_energy_meV": [11, 0, -62], "mean_distance_from_an_empty_site_of_Be_to_its_neighbours_Å": [1.783, 1.793, 1.799]}, "charge_-1": {"change_in_formation_energy_meV": [53, 0, -75], "mean_distance_from_an_empty_site_of_Be_to_its_neighbours_Å": [1.795, 1.802, 1.809]}, "charge_-2": {"change_in_formation_energy_meV": [55, 0, -95], "mean_distance_from_an_empty_site_of_Be_to_its_neighbours_Å": [1.816, 1.825, 1.834]}, "(0/-1)_above_the_valence_band_eV": [1.84, 1.798, 1.785], "(-1/-2)_above_the_valence_band_eV": [2.409, 2.407, 2.388]}}, "run_times": ["HSE06 relaxation and search for lower states of the perfect supercell, in the DFT code (300 atoms): 28 s on one H200.", "HSE06 relaxation and search for lower states, in the DFT code, 3 runs (299 atoms): 23 to 42 s each on one H200.", "HSE06 relaxations and searches for lower states under strain of the perfect supercell, in the DFT code, 4 runs (300 atoms): 35 to 61 s each on one H200.", "HSE06 relaxations and searches for lower states under strain, in the DFT code, 3 runs (299 atoms): 144 to 221 s each on one H200.", "DD-r²SCAN relaxation and search for lower states of the perfect supercell, in the DFT code (300 atoms): 45 s on one H200.", "DD-r²SCAN relaxation and search for lower states, in the DFT code, 3 runs (299 atoms): 36 to 47 s each on one H200.", "r²SCAN relaxation and search for lower states of the perfect supercell, in the DFT code (300 atoms): 181 s on 8 vCPUs (AMD EPYC).", "r²SCAN relaxation and search for lower states, in the DFT code, 3 runs (299 atoms): 107 to 825 s each on 8 vCPUs (AMD EPYC).", "HSEsol relaxation and search for lower states of the perfect supercell, in the DFT code (300 atoms): 61 s on one H200.", "HSEsol relaxation and search for lower states, in the DFT code, 3 runs (299 atoms): 40 to 56 s each on one H200."]}